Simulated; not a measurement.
{"subject": "Segregation of Ca to the Σ3 (110) twist boundary of Mo (bcc)", "series": ["Guests at the Σ3 (110) twist boundary of Mo (bcc), in which the guest changes", "Ca at the grain boundaries of Mo (bcc), in which the boundary changes", "Ca at the Σ3 (110) twist boundary of bcc metals, in which the host changes"], "method": "Plane-wave PAW r²SCAN, at a cutoff of 450 eV, with no spin–orbit coupling, zero-point energy or entropy. The periodic cell has 156 sites and one guest for every 0.84 nm² of the boundary, 9.5 Å from its images. Its size is fixed, and its second boundary, whose atoms are held, is 15.6 Å away. The learned potential PET-MAD proposed forms at the boundary from 27 starts. r²SCAN relaxed 7 of those forms, mostly the likeliest to be lowest. The perfect crystal, in a cell of 128 sites, was searched likewise. The starts had the guest both on sites and in holes, and an atom that it replaces goes to the perfect crystal. The boundary has more symmetry than the whole cell, so some of the forms that were relaxed may be near copies. Only the lowest of any that match is listed. A guest beside a vacancy wasn't tried, and a large one may lie lower there. Relaxations ran to 0.015 eV/Å, looser than the program's default, on 4 k-points with a Gaussian smearing of 0.25 eV. Each energy is a single point on 23 k-points, at a smearing of 0.15 eV, with a search for lower electronic states, extrapolated to no smearing. In those the program solves a few k-points and interpolates to the rest, which isn't its default, and the search's trials take a coarser mesh. The other cells' meshes are about as dense. The other methods are such single points on r²SCAN's lowest structures, scaled to their own volume of Mo: PBEsol (300 eV, lengths × 0.9932) and RPBE (300 eV, lengths × 1.008). Neighbours are an element's atoms up to 1.25 times as far as its nearest. A segregation energy is a form's energy less that of the guest's lowest form in the perfect crystal, so a negative one means that the boundary binds it. Whether the guest would dissolve or precipitate isn't tested.", "known_errors": "In our tests on 14 cases in metals, twice the area moved the lowest segregation energy by 0.04 eV on average (6% of the mean size, and at most 0.20 eV), and the change in the work of separation by 0.05 eV on average (5% of the mean size, and at most 0.39 eV). Harder searches on other potentials found a form over 0.05 eV lower, in the bulk or at the boundary, in none of 40 random cases, and on the faces in 1 of 40.", "lab_check": "This sort missed its lab check, of segregation energies in metals. Differences between guests' enthalpies in one metal were off by 0.43 eV, or 139% of their measured size. The median of three of our higher-energy boundaries stood for a polycrystal. Ours is the lowest site's energy at 0 K, while a measurement is made hot, and averages over many sites.", "clean_boundary": {"method": "r²SCAN", "crystal": "bcc", "sigma": 3, "disorientation_deg": 60.0, "energy_J_m2": 0.673, "excess_volume_A": 0.07, "work_of_separation_J_m2": 5.39, "roomiest_hole_radius_A": 1.93, "roomiest_hole_radius_in_the_bulk_A": 1.76, "repeat_in_coincidence_cells": 1, "found_by": "A search of 2,604 trials on interatomic potentials, ranked by the learned PET-MAD, varied the grains' slide, the boundary's number of atoms and its repeat, at the crystal's composition. r²SCAN relaxed the lowest candidates, and this is the lowest of those that ended soundly, or the simplest that ties with it."}, "in_the_perfect_crystal": [{"form": "in place of Mo", "r²SCAN": {"site_without_the_guest": {"neighbours": "14 Mo at a mean 2.91 Å", "Voronoi_volume_A3": 15.6}, "guest_to_neighbours_A": {"Mo": [2.81, 2.81, 2.81, 2.81, 2.81, 2.81, 2.81, 2.81, 3.17, 3.17, 3.17, 3.17, 3.17, 3.17]}, "guest_Voronoi_volume_A3": 16.8, "largest_move_of_the_host_A": 0.08, "guest_Bader_charge_e": 1.05}}], "at_the_boundary": [{"form": "in place of Mo, 1.2 Å from the plane", "r²SCAN": {"site_without_the_guest": {"neighbours": "13 Mo at a mean 2.89 Å", "Voronoi_volume_A3": 15.8}, "guest_to_neighbours_A": {"Mo": [2.73, 2.8, 2.8, 2.81, 2.86, 2.86, 2.88, 2.9, 3.11, 3.12, 3.17, 3.21, 3.23]}, "guest_Voronoi_volume_A3": 17.3, "largest_move_of_the_host_A": 0.14, "guest_Bader_charge_e": 1.06, "segregation_energy_eV": -0.07}}, {"form": "in place of Mo, 1.1 Å from the plane (the roomiest site)", "r²SCAN": {"site_without_the_guest": {"neighbours": "14 Mo at a mean 2.93 Å", "Voronoi_volume_A3": 16.1}, "guest_to_neighbours_A": {"Mo": [2.81, 2.82, 2.82, 2.83, 2.84, 2.85, 2.86, 2.87, 3.14, 3.16, 3.18, 3.2, 3.23, 3.25]}, "guest_Voronoi_volume_A3": 17.3, "largest_move_of_the_host_A": 0.11, "guest_Bader_charge_e": 1.07, "segregation_energy_eV": 0.03}}, {"form": "in place of Mo, 3.4 Å from the plane (the tightest site)", "r²SCAN": {"site_without_the_guest": {"neighbours": "14 Mo at a mean 2.90 Å", "Voronoi_volume_A3": 15.5}, "guest_to_neighbours_A": {"Mo": [2.8, 2.8, 2.8, 2.8, 2.81, 2.81, 2.81, 2.82, 3.13, 3.14, 3.16, 3.16, 3.16, 3.16]}, "guest_Voronoi_volume_A3": 16.6, "largest_move_of_the_host_A": 0.11, "guest_Bader_charge_e": 1.05, "segregation_energy_eV": 0.23}}], "lowest_form": {"segregation_energy_eV": {"r²SCAN": -0.07, "PBEsol": 0.0, "RPBE": -0.03}, "agreement": "In r²SCAN the boundary binds the guest. In PBEsol and RPBE the value is within 0.05 eV of zero. They span 0.07 eV, or 100% of the largest."}, "cohesion": {"method": "The cell is parted at the weakest cut that was found for the clean boundary (others may be as weak) by 13 Å of vacuum, with a dipole correction, and relaxed. The change in the work of separation is the guest's energy on the faces less that in its lowest form at the boundary (Rice and Wang's measure), so a positive one strengthens it and a negative one embrittles it. This is ideal brittle parting, with no plasticity, and it matters only as far as the guest gathers there. r²SCAN relaxed 6 of the potential's forms on the faces.", "lab_check": "This sort passed its lab check, of the sign of a guest's effect on cohesion in metals. Most of those measurements are loose, and the size of the change is unchecked.", "with_the_guest_in_its_lowest_form_on_or_just_under_either_face": {"form": "added, 2.5 Å beyond the outermost plane of a face", "r²SCAN": {"guest_to_neighbours_A": {"Mo": [3.0, 3.02, 3.35, 3.35]}, "largest_move_of_the_host_A": 0.05, "guest_Bader_charge_e": 1.22, "change_in_work_function_eV": -1.68, "segregation_energy_eV": -3.91}, "change_in_work_of_separation_eV_per_guest": {"r²SCAN": -3.83, "PBEsol": -3.75, "RPBE": -3.64}, "at_this_coverage": {"r²SCAN": {"J_m2": -0.73, "percent_of_the_clean_work": -13.5}}, "agreement": "The methods agree on the sign. In r²SCAN, PBEsol and RPBE it lowers the work of separation of the boundary. They span 0.19 eV, or 5% of the largest."}, "with_the_guest_left_where_that_cut_finds_it": {"form": "in place of Mo, 1.2 Å beyond the outermost plane of a face", "r²SCAN": {"site_without_the_guest": {"neighbours": "10 Mo at a mean 2.86 Å"}, "guest_off_that_site_A": 1.22, "guest_to_neighbours_A": {"Mo": [3.12, 3.12, 3.15, 3.15, 3.39, 3.39, 3.66, 3.66]}, "largest_move_of_the_host_A": 0.17, "guest_Bader_charge_e": 1.29, "change_in_work_function_eV": -0.59, "segregation_energy_eV": -3.33}, "change_in_work_of_separation_eV_per_guest": {"r²SCAN": -3.26, "PBEsol": -3.19, "RPBE": -3.14}, "at_this_coverage": {"r²SCAN": {"J_m2": -0.62, "percent_of_the_clean_work": -11.5}}, "agreement": "The methods agree on the sign. In r²SCAN, PBEsol and RPBE it lowers the work of this parting, which isn't the easiest. They span 0.12 eV, or 4% of the largest."}}, "structure": {"about": "The lowest form at the boundary, relaxed in r²SCAN, in Å, from the guest outwards. The boundary is normal to z.", "cell": [[7.718, 5.457, 0.0], [-7.718, 5.457, 0.0], [-1.294, -1.03, 29.101]], "atoms": "Ca 0.00 0.00 0.00; Mo -1.31 -0.18 2.39; Mo 0.03 2.80 -0.09; Mo 2.66 0.86 -0.07; Mo -1.30 0.85 -2.34; Mo 0.04 -2.86 -0.11; Mo -2.66 -1.05 0.00; Mo 1.34 -1.00 -2.35; Mo 1.39 -1.09 2.30; Mo 1.35 1.67 2.26; Mo -2.58 1.74 -0.02; Mo 1.31 1.75 -2.30; Mo 2.59 -1.91 -0.07; Mo -1.27 -1.90 -2.28; Mo -1.25 2.54 2.28; Mo -1.25 -2.88 2.27; Mo 2.59 3.56 -0.09; Mo -1.27 3.57 -2.29; Mo -3.84 -0.07 -2.29; Mo 3.89 -0.07 -2.28; Mo 0.03 -0.08 -4.52; Mo -3.82 0.73 2.31; Mo 1.31 -3.72 -2.30; Mo 0.04 0.74 4.51; Mo 1.33 -3.80 2.23; Mo 3.93 0.71 2.31; Mo -3.83 -2.03 2.29; Mo 0.05 -2.01 4.51; Mo 3.92 -2.01 2.31; Mo -3.84 2.66 -2.28; Mo -5.13 0.82 -0.08; Mo 2.62 -0.17 4.51; Mo 1.32 4.49 -2.31; Mo 3.89 2.66 -2.31; Mo 0.03 2.66 -4.52; Mo 5.16 -1.01 -0.01; Mo -2.53 -1.08 4.50; Mo -2.55 -1.00 -4.52; Mo 2.60 0.84 -4.53; Mo 0.02 -2.81 -4.52; Mo 0.04 5.41 -0.09; Mo 5.16 1.71 -0.02; Mo -2.53 1.66 4.52; Mo -2.54 1.74 -4.50; Mo 2.60 -1.90 -4.50; Mo 0.04 3.47 4.50; Mo 2.61 2.56 4.49; Mo 2.61 -2.90 4.51; Mo 2.60 3.56 -4.52; Mo -2.53 -3.81 4.50; Mo 0.04 -4.72 4.49; Mo -5.11 -0.17 4.49; Mo -1.24 -0.17 6.72; Mo -6.39 -1.06 2.24; Mo 6.47 -0.17 2.28; Mo -5.11 0.83 -4.51; Mo 6.44 0.82 -2.30; Mo -1.26 0.83 -6.74; Mo 5.17 -0.99 -4.51; Mo 1.33 -1.08 6.72; Mo 1.31 -0.99 -6.74; Mo 5.19 -1.09 4.51; Mo 0.03 5.38 -4.52; Mo 1.32 1.65 6.71; Mo 5.17 1.74 -4.51; Mo 1.32 1.74 -6.74; Mo -1.26 -1.90 -6.74; Mo -1.24 2.57 6.72; Mo -1.25 -2.89 6.71; Mo -1.26 3.55 -6.74; Mo -3.82 -0.08 -6.73; Mo -3.82 0.73 6.72; Mo 3.89 -0.09 -6.73; Mo 3.90 0.74 6.71; Mo 1.32 -3.72 -6.74; Mo 1.33 -3.81 6.71; Mo -3.83 -1.99 6.72; Mo 3.90 -1.99 6.72; Mo 1.32 4.47 -6.74; Mo -3.83 2.65 -6.75; Mo 3.89 2.65 -6.74; Mo 0.03 -0.09 -8.96; Mo 0.04 0.75 8.95; Mo 0.04 -1.99 8.95; Mo 2.61 -0.17 8.95; Mo -6.39 -1.08 6.71; Mo 6.47 -0.16 6.72; Mo 0.03 2.64 -8.97; Mo -2.53 -1.07 8.95; Mo 6.46 0.83 -6.74; Mo 2.61 0.82 -8.97; Mo -2.54 -1.00 -8.97; Mo 0.03 -2.81 -8.97; Mo -2.53 1.66 8.94; Mo -2.54 1.73 -8.97; Mo 2.61 -1.91 -8.96; Mo 0.04 3.47 8.95; Mo 2.61 2.56 8.94; Mo 2.61 -2.90 8.94; Mo 2.61 3.55 -8.97; Mo -2.53 -3.80 8.95; Mo 0.04 -4.71 8.95; Mo -5.11 -0.17 8.95; Mo -5.11 0.82 -8.97; Mo 5.18 -1.07 8.94; Mo 5.18 -1.00 -8.98; Mo 0.03 5.37 -8.96; Mo 5.18 1.73 -8.97; Mo -1.25 -0.17 11.16; Mo -1.25 0.82 -11.19; Mo 1.32 -1.07 11.16; Mo 1.32 -1.00 -11.18; Mo 1.32 1.66 11.17; Mo 1.32 1.73 -11.18; Mo -1.25 -1.91 -11.19; Mo -1.25 2.56 11.16; Mo -1.25 -2.89 11.16; Mo -1.25 3.54 -11.19; Mo -3.82 0.75 11.15; Mo -3.82 -0.09 -11.19; Mo 3.89 0.75 11.15; Mo 3.90 -0.09 -11.19; Mo 1.32 -3.73 -11.17; Mo 1.32 -3.80 11.16; Mo -3.83 -1.98 11.15; Mo 3.89 -1.98 11.15; Mo 1.32 4.45 -11.18; Mo -3.82 2.64 -11.19; Mo 3.90 2.64 -11.19; Mo 6.47 -0.17 11.16; Mo -6.40 -1.07 11.16; Mo 6.47 0.82 -11.19; Mo 0.05 -0.08 -13.38; Mo 0.03 0.74 13.42; Mo 0.03 -1.99 13.42; Mo 2.61 -0.16 13.36; Mo -2.55 -1.05 13.35; Mo 0.05 2.64 -13.38; Mo 2.60 0.80 -13.38; Mo 0.05 -2.81 -13.38; Mo -2.55 1.68 13.35; Mo -2.53 -0.99 -13.45; Mo 2.60 -1.93 -13.38; Mo -2.53 1.74 -13.45; Mo 2.61 2.56 13.36; Mo 0.03 3.47 13.42; Mo 2.61 -2.89 13.36; Mo 2.60 3.52 -13.38; Mo -2.55 -3.78 13.35; Mo 0.03 -4.72 13.42; Mo -5.10 -0.17 13.36; Mo -5.12 0.79 -13.38; Mo 5.17 -1.05 13.35; Mo 0.05 5.37 -13.38; Mo 5.19 -0.99 -13.45; Mo 5.19 1.74 -13.45"}, "run_times": ["relaxations with the learned potential PET-MAD, which propose the guest's sites, 3 runs (128 to 156 atoms): 87 to 130 s each on 16 vCPUs (AMD EPYC).", "r²SCAN relaxation, 13 runs (128 to 156 atoms): 177 to 1,045 s each on 8 vCPUs (AMD EPYC, AMD EPYC 9755, Intel Xeon).", "r²SCAN single point, with a search for lower electronic states, in the DFT code, 10 runs (128 to 156 atoms): 340 to 2,067 s each on 16 vCPUs (AMD EPYC, AMD EPYC 9755, Intel Xeon, Intel Xeon 6975P-C).", "PBEsol stresses of the perfect crystal, for its lattice, in the DFT code (1 atoms): 5 s on 16 vCPUs (AMD EPYC).", "PBEsol single point, with a search for lower electronic states, in the DFT code, 2 runs (128 atoms): 144 to 196 s each on 16 vCPUs (AMD EPYC).", "RPBE stresses of the perfect crystal, for its lattice, in the DFT code (1 atoms): 4 s on 16 vCPUs (AMD EPYC).", "RPBE single point, with a search for lower electronic states, in the DFT code, 2 runs (128 atoms): 100 to 283 s each on 16 vCPUs (AMD EPYC, Intel Xeon).", "PBEsol single point, with a search for lower electronic states, in the DFT code, 3 runs (156 to 157 atoms): 30 to 33 s each on one H100.", "PBEsol single point, with a search for lower electronic states, in the DFT code, 2 runs (156 atoms): 25 to 29 s each on one H200.", "RPBE single point, with a search for lower electronic states, in the DFT code, 3 runs (156 to 157 atoms): 29 to 37 s each on one H100.", "RPBE single point, with a search for lower electronic states, in the DFT code, 2 runs (156 atoms): 22 to 30 s each on one H200.", "r²SCAN relaxation (156 atoms): 14 s on one H200.", "r²SCAN relaxation, 4 runs (156 to 157 atoms): 561 to 2,620 s each on 16 vCPUs (AMD EPYC, AMD EPYC 9755, Intel Xeon, Intel Xeon 6975P-C).", "r²SCAN relaxation, 3 runs (156 to 157 atoms): 19 to 25 s each on one H100.", "r²SCAN single point, with a search for lower electronic states, in the DFT code (156 atoms): 82 s on one H200.", "r²SCAN single point, with a search for lower electronic states, in the DFT code, 2 runs (156 to 157 atoms): 104 to 127 s each on one H100."]}